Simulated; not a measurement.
{"formula": "Tl2GeAs2Te6", "space_group": "P-3", "property": "plasma frequency and Fermi velocity", "method": {"name": "r²SCAN+rVV10", "program": "The DFT code and BoltzTraP2 26.3.1", "known_error": "In our tests on 28 metals, its plasma frequencies missed the measured ones by 13% in the median and were mostly too high, most of all in the magnets Fe and FeSn, at 1.7 and 2.6 times the measured."}, "notes": ["BoltzTraP2 interpolated the bands from 826 irreducible k-points. The sums over the Fermi surface are at 300 K, without spin–orbit coupling. The plasma frequency is Drude's, unscreened. All electrons are taken to have one mean free path λ, which isn't calculated. Correlations that make electrons heavier are left out."], "caution": "Some of these results are doubtful; see the notes after them.", "values": {"plasma_frequency_eV": 0.41, "rms_fermi_velocity_1e5_m_per_s": 1.86, "resistivity_times_mean_free_path_1e-16_ohm_m2": 621, "lowest_plasma_frequency_eV": 0.39, "highest_plasma_frequency_eV": 0.42, "resistivity_times_mean_free_path_along_best_axis_1e-16_ohm_m2": 581, "resistivity_times_mean_free_path_along_worst_axis_1e-16_ohm_m2": 720}, "structure": {"cell": {"a": 7.407, "c": 7.481}, "sites": [["Tl", "2d", "1/3", "2/3", 0.3889], ["Ge", "1a", 0, 0, 0], ["As", "2d", "1/3", "2/3", 0.9371], ["Te", "6g", 0.0896, 0.323, 0.7604]], "relaxed_in": "r²SCAN+rVV10", "starting_structure": "a guess, made by putting other elements into a structure that a learned potential had relaxed, and scaling its cell"}, "ground_state": {"method": "r²SCAN+rVV10", "program": "dft", "energy_above_hull_meV_per_atom": 77, "magnetic_order": "none"}, "notes_on_the_results": {"notes": ["The plasma frequency is 0.42 eV in the ab plane and 0.39 along c, with a root mean square of 0.41. On their own k-mesh, these sums have 0.059 states per eV and atom at the Fermi level.", "The resistivity times λ is 581 × 10⁻¹⁶ Ω m² in the ab plane and 720 along c, with a harmonic mean of 621.", "In this method it has few carriers, whose number rests on a slight overlap of the bands, so these figures are only rough.", "The remaining notes are on the crystal's structure and ground state.", "The ground state's bands, in r²SCAN+rVV10, touch or overlap only slightly, and that functional can close a real gap."]}, "run_times": {"this_property": ["r²SCAN+rVV10 single point with band energies, 7 runs (11 atoms, 81 k-points): from 5 s (bands at 58 k-points) to 83 s (bands at 320 k-points) on 16 vCPUs, summing to 3.5 min.", "BoltzTraP2, band interpolation and Boltzmann transport, 4 runs (11 atoms, 3 bands): from 2 s (58 irreducible k-points) to 4 s (826 irreducible k-points) on 4 vCPUs (Intel Xeon), summing to 10 s.", "Together these used 56 vCPU-minutes."]}}